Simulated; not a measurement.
{"formula": "K8P2Po", "space_group": "Immm", "property": "orbital make-up of the electronic states", "method": {"name": "r²SCAN+rVV10, with Löwdin's projections of the states", "program": "our DFT code", "known_error": "In our tests on 61 crystals, our DFT code and VASP agreed within 0.05 eV on a centre and 1 point on a share nine times in ten, but another choice of orbitals often changes a share by 10 to 60% of itself, and typically moves a centre by 0.1 eV, or by 0.3 for an early metal's d and 0.7 for a metal's p."}, "notes": ["Our DFT code projects the states on free atoms' orbitals, made orthogonal by Löwdin's method, and our own script averages over energy, so counts and shares are approximate.", "A shell's centre is the mean energy of the middle 80% of its filled states, over all its element's atoms, and its marks are the means around their 10% and 90% points. Its count includes its share of the bonds, so a formally empty shell has one too.", "Energies are from the valence-band top, and states are counted down to −17 eV. A shell may have gaps between its marks, so its centre is a mean and needn't be a level. Weight in a distant band can pull a mark far out, and the centre too.", "The shares of the highest filled and the lowest empty state are means over any states that are degenerate with them. Those within 0.3 eV can differ, since a flatter band nearby can outweigh that state.", "These states are calculated without spin–orbit coupling, which would split Po 6p.", "The remaining notes are on the crystal's structure and ground state.", "Nearly all the compounds of Po from which the hull is built are copies of like elements' compounds, so a missing competing phase is likelier than usual."], "caution": "Some of these results are doubtful; see the notes after them.", "values": {"filled_shells": {"K 3p": {"electrons_per_atom": 6.0, "centre_eV": -14.93, "lower_mark_eV": -15.7, "upper_mark_eV": -14.4}, "P 3p": {"electrons_per_atom": 4.8, "centre_eV": -0.3, "lower_mark_eV": -0.7, "upper_mark_eV": 0.0}, "Po 6p": {"electrons_per_atom": 5.3, "centre_eV": -2.14, "lower_mark_eV": null, "upper_mark_eV": -1.6}}, "shares_within_0.3_eV_of_the_valence_band_top_percent": {"P 3p": 88, "Po 6p": 1, "the rest": 12}, "shares_within_0.3_eV_of_the_conduction_band_bottom_percent": {"P 3p": 12, "Po 6p": 1, "the rest": 87}, "shares_of_the_highest_filled_state_percent": {"P 3p": 93, "the rest": 7}, "shares_of_the_lowest_empty_state_percent": {"P 3p": 4, "the rest": 96}}, "structure": {"cell": {"a": 5.444, "b": 8.374, "c": 16.658}, "sites": [["K", "4g", 0, 0.304, 0], ["K", "4i", 0, 0, 0.1691], ["K", "8l", 0, 0.2223, 0.3361], ["P", "4j", 0.5, 0, 0.3177], ["Po", "2b", 0, 0.5, 0.5]], "relaxed_in": "r²SCAN+rVV10", "starting_structure": "a guess, made by putting other elements into another crystal's structure, with its cell estimated from like compounds, by learned potentials and a fit to DFT's volumes"}, "ground_state": {"method": "r²SCAN+rVV10", "program": "our DFT code", "energy_above_hull_meV_per_atom": 9, "magnetic_order": "none"}, "notes_on_the_results": {"notes": ["Part of Po 6p lies far down, among the s bands, which pull its lower mark down to −2.4 eV, so that isn't given as a value.", "The highest energy at which K 3p holds most of the states is −14.36 eV, and the next band begins 1.85 eV above that.", "The rest of the states lies in shells that aren't named, such as most elements' outer s, or in no orbital, as between the atoms. At the conduction-band bottom it is so large that the named shells are a poor description. Most metals' empty p shells aren't projected on, so their neighbours' counts and shares take in part of that weight.", "The remaining notes are on the crystal's structure and ground state.", "Spin–orbit coupling narrows the gap in r²SCAN+rVV10 little, if at all. In our tests on such compounds of Pb, Bi or Po, that gap was typically 20 to 30% narrower than HSE06's, which may itself be too wide."]}, "run_times": {"this_property": ["Our DFT code, r²SCAN+rVV10 single point with density of states (11 atoms, 6×6×6 k-mesh, 11×11×11 k-mesh for the density of states): 85 s on 16 vCPUs (Intel Xeon)."]}}